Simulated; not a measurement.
{"material": "P6/mmm ZrB₂(0001) on Pnma Zr₃N₄(100)", "family": "metals on semiconductors and insulators", "design": {"substrate": "Zr3N4", "film": "ZrB2", "fit": 1}, "method": "One abrupt interface between two stoichiometric slabs in vacuum, at 0 K, with the film strained to the substrate. Indices are on the axes of each space group's standard setting. Each crystal was relaxed beforehand in r²SCAN+rVV10 in VASP. The learned potential PET-MAD ranked its faces and endings, and with D3 chose the arrangement, and but for magnetic metals and some other magnets set the film's thinning and inner displacements and each slab's far face, which DFT holds as they are. r²SCAN+rVV10 in our DFT code (PAW, 480 eV, dipole correction) relaxed up to 6 Å on each side of the interface, and the same atoms of each slab alone, for up to three pairs of endings. The values are those of the pair with the highest work of separation less the cost of its two cuts, which is the potential's less what the bare slabs gain in DFT. Band edges are those of the unstrained bulk crystals in HSE06, plus any spin–orbit shift from r²SCAN in VASP, lined up by the atoms' potentials in each slab's middle, and followed to the interface along any field there.", "check_against_measurements": {"summary": "The barriers were compared with published measurements on 249 pairs, whatever face was measured and with a pair's two barriers related by its measured gap, and were 0.45 eV off for electrons and 0.53 for holes (root mean square), with the largest misses on wide gaps. Their differences between two substrates under one metal beat predicting none, though for electrons only narrowly without the gaps of over 5 eV, but those between two metals on one substrate didn't: they were 0.44 eV off against 0.38, though 70% of those measured at 0.2 eV or more had the right sign. The works were compared with those of 62 pairs, mostly from liquid drops on ceramics or glass and then raised by 28% (the median by which the solid metals' calculated surface energies exceed their liquids' measured surface tensions), and were 0.76 J/m² too high on average, most of all on nitrides, SiC and diamond, and their differences were worse than predicting none (1.04 against 0.54 J/m²). The dipole is unchecked. Where two metals' barriers were calculated to differ by 0.65 eV or more, the measured difference was typically a third of that, so a ranking of metals is the calculation's, and may not hold in real contacts. The 25 electron barriers that were calculated at 0.6 eV or less, with 1.5 eV or more for holes, were 0.5 eV too low on average. About a fifth of the library was added after this comparison: most of its magnets, ordered alloys and semimetals, every crystal of over 24 atoms, and those with Pr, Nd or a noble gas. Eleven electron barriers with those metals, seven of them Cr's, were then 0.77 eV off, or 0.43 without Cr on BN, which was 2.2 eV too low. Three more were stopped unfinished.", "properties": {"electron barrier": {"bar": "missed, with an error in a change of substrate of 0.63 eV, against a bar of 0.40 and 1.31 for predicting no change", "least_change_taken_as_resolved": "0.65 eV"}, "hole barrier": {"bar": "missed, with an error in a change of substrate of 0.80 eV, against a bar of 0.40 and 1.71 for predicting no change", "least_change_taken_as_resolved": "0.8 eV"}}, "failed": {"a barrier's change between two metals on one substrate": "an error of 0.44 eV, against a bar of 0.40 and 0.38 for predicting no change", "work of separation": "an error in a change of 1.04 J/m², against a bar of 0.45 and 0.54 for predicting no change"}}, "known_limit": "Against measurements of liquid metals on crystals with a gap, this method's works of separation did worse than predicting no change. They are those of ideal, clean faces, and can be many times the measured ones, above all on diamond, SiC and nitrides.", "warnings": ["Only those faces of Zr₃N₄ that have small cells were tried, so it may have one of lower energy.", "Nothing tests how far the two crystals would react in time, or whether this interface could be grown. Other faces, endings or oxygen contents can give very different values."], "caution": "Some of these results are doubtful; see the notes after them.", "substrate": {"formula": "Zr3N4", "space_group": "Pnma", "lattice_lengths_A": [9.764, 3.279, 10.813], "face": "(100)", "cells_in_the_ending": 1, "outer_planes_before_relaxing": "ZrN, N at 1.2 Å, ZrN at 1.6 Å, Zr at 1.9 Å (the cut goes through a plane of ZrN₂, and leaves it partly filled, with ZrN)", "on_the_relaxed_bare_face": "each element's outermost atom lies at a depth of 0.0 Å for N and 0.5 Å for Zr", "hse06_gap_eV": 1.95, "r2scan_rvv10_gap_without_spin_orbit_coupling_eV": 1.4, "spin_orbit_coupling_included": true, "bare_ionisation_energy_eV": 5.77, "bare_electron_affinity_eV": 3.82}, "film": {"formula": "ZrB2", "space_group": "P6/mmm", "lattice_lengths_A": [3.165, 3.165, 3.547], "face": "(0001)", "cells_in_the_ending": 1, "outer_planes_before_relaxing": "Zr, B₂ at 1.8 Å", "on_the_relaxed_bare_face": "each element's outermost atom lies at a depth of 0.0 Å for Zr and 1.7 Å for B", "note": "The lattice lengths are the unstrained crystal's, and the bare levels the strained film's.", "bare_work_function_eV": 4.7}, "fit": "4 cells of ZrB₂(0001) on 1 of Zr₃N₄(100), with [11-20] along [010], in 35.5 Å² and 118 atoms; the film is strained by +3.6% and −1.4% in the plane and −0.4% along its normal", "values": {"electron_barrier_eV": 0.55, "hole_barrier_eV": 1.41, "work_of_separation_J_per_m2": 3.99, "shortest_distance_across_A": 2.22, "interface_dipole_eV": 0.33}, "standard_errors": {}, "definitions": {"electron_barrier_eV": "The substrate's conduction edge less the Fermi level.", "hole_barrier_eV": "The Fermi level less the substrate's valence edge.", "work_of_separation_J_per_m2": "The energy to part the interface into two relaxed slabs, with the film still strained.", "shortest_distance_across_A": "The shortest distance between an atom of the substrate and one of the film.", "interface_dipole_eV": "How far joining raises the film's levels against the substrate's, from where a common vacuum level puts them."}, "search": ["the learned potential PET-MAD, with D3's dispersion, relaxed 48 placings of 6 pairs of endings, and has a work of separation of 4.22 J/m² for this one", "Zr₃N₄ ends, before relaxing and in one cell of its face, in ZrN, N at 1.2 Å, ZrN at 1.6 Å, Zr at 1.9 Å (the cut goes through a plane of ZrN₂, and leaves it partly filled, with ZrN)", "ZrB₂ ends, before relaxing and in one cell of its face, in Zr, B₂ at 1.8 Å"], "other_endings": ["in the same DFT with Zr₃N₄ ending in N, Zr at 0.7 Å, ZrN at 1.1 Å, N at 1.5 Å (the cut goes through a plane of N₂, and leaves it partly filled, with N), which ranks 0.66 J/m² behind: electron barrier 0.12 eV, hole barrier 1.84 eV, dipole +1.11 eV and work of separation 3.44 J/m², with a bare ionisation energy of 5.42 eV for Zr₃N₄ and Zr–N nearest across (its joined cell's furthest atom, of N, moved 0.77 Å; less sure, for charge in r²SCAN's own bands and states deep in a bare slab's gap)", "in the same DFT with Zr₃N₄ ending in N, Zr at 0.7 Å, ZrN at 1.1 Å, N at 1.5 Å (the cut goes through a plane of N₂, and leaves it partly filled, with N) and ZrB₂ ending in B₂, Zr at 1.8 Å, which ranks 0.92 J/m² behind: electron barrier 0.47 eV, hole barrier 1.48 eV, dipole +2.13 eV and work of separation 3.17 J/m², with a bare ionisation energy of 5.42 eV for Zr₃N₄, a bare work function of 6.07 eV for ZrB₂ and B–N nearest across (its joined cell's furthest atom, of N, moved 0.51 Å; less sure, for states deep in a bare slab's gap)"], "bonding": "shortest distance across 2.22 Å (Zr–N, the film's atom first); contacts within 1.17 times their covalent radii and 0.7 Å of both atoms' shortest: Zr–N 25.4 per nm² at 2.22–2.39 Å", "structure": {"cell_A": [[3.279, 0.0, 0.0], [0.0, 10.813, 0.0], [0.0, 0.0, 51.2]], "symbols": "Zr N N Zr N Zr N N Zr N Zr N Zr N N Zr N Zr N Zr N N Zr N Zr N Zr N N Zr N Zr N Zr N N Zr N Zr N Zr N N Zr N Zr N Zr N N Zr N Zr N Zr N N Zr N Zr N Zr N N Zr N Zr N N Zr B B Zr B B Zr B B Zr B B Zr B B Zr B B Zr B B Zr B B Zr B B Zr B B Zr B B Zr B B Zr B B Zr B B Zr B B Zr B B Zr", "substrate_atoms": 70, "positions_from_the_learned_potential_A": [[0.82, 8.92, 7.08], [2.46, 7.89, 6.61], [0.82, 5.28, 8.04], [2.47, 1.11, 8.28], [0.84, 0.22, 7.46], [2.46, 6.51, 8.28], [2.45, 2.81, 9.37], [0.82, 8.1, 9.02], [0.81, 4.09, 9.71], [2.47, 0.17, 10.09], [0.83, 9.7, 10.37], [2.46, 5.66, 10.52], [0.82, 6.9, 11.35], [2.46, 8.46, 11.46], [0.82, 3.14, 11.76], [2.46, 1.68, 11.69], [0.82, 0.2, 12.61], [2.46, 4.4, 12.96], [0.82, 5.71, 13.01], [2.46, 9.47, 13.34], [2.46, 2.44, 13.96], [0.82, 8.37, 14.06], [0.82, 1.35, 14.69], [2.46, 5.1, 15.02], [0.82, 6.42, 15.06], [2.46, 10.62, 15.41], [0.82, 9.22, 16.27], [2.46, 7.73, 16.32], [0.82, 2.32, 16.58], [2.46, 3.81, 16.63], [0.82, 5.21, 17.49], [2.46, 1.01, 17.85], [0.82, 10.51, 17.89], [2.46, 6.75, 18.22], [2.46, 2.96, 18.84], [0.82, 7.85, 18.94], [0.82, 4.06, 19.57], [2.46, 0.3, 19.9], [0.82, 9.8, 19.94], [2.46, 5.6, 20.29], [0.82, 7.0, 21.15], [2.46, 8.49, 21.21], [0.82, 3.09, 21.46], [2.46, 1.6, 21.52], [0.82, 0.2, 22.38], [2.46, 4.4, 22.73], [0.82, 5.71, 22.77], [2.46, 9.47, 23.1], [2.46, 2.44, 23.73], [0.82, 8.37, 23.83], [0.82, 1.35, 24.45], [2.46, 5.1, 24.78], [0.82, 6.42, 24.82], [2.46, 10.62, 25.18], [0.82, 9.18, 26.03], [2.46, 7.63, 25.99], [0.82, 2.4, 26.35], [2.46, 3.93, 26.57], [0.82, 5.37, 27.5], [2.46, 1.02, 27.19], [0.83, 0.69, 28.72], [2.46, 6.97, 27.87], [2.46, 3.2, 28.62], [0.82, 8.3, 28.18], [0.82, 4.32, 29.54], [2.47, 10.52, 31.1], [0.82, 9.61, 29.75], [2.47, 5.3, 30.82], [0.82, 2.6, 31.1], [2.46, 1.56, 29.99], [0.83, 9.75, 44.59], [2.47, 10.68, 44.59], [0.83, 0.75, 42.98], [0.83, 9.76, 41.19], [2.47, 10.67, 41.19], [0.83, 0.75, 39.44], [0.83, 9.76, 37.67], [2.47, 10.67, 37.67], [0.82, 0.76, 35.93], [0.83, 9.75, 34.2], [2.46, 10.67, 34.23], [0.82, 0.72, 32.5], [2.46, 7.04, 44.59], [0.83, 7.97, 44.59], [2.47, 8.86, 42.98], [2.47, 7.05, 41.19], [0.83, 7.97, 41.19], [2.47, 8.86, 39.44], [2.47, 7.06, 37.67], [0.83, 7.97, 37.67], [2.46, 8.85, 35.92], [2.47, 7.03, 34.12], [0.82, 7.94, 34.16], [2.46, 8.9, 32.54], [0.83, 4.34, 44.59], [2.47, 5.27, 44.59], [0.83, 6.16, 42.98], [0.83, 4.35, 41.19], [2.47, 5.26, 41.19], [0.83, 6.16, 39.44], [0.83, 4.35, 37.67], [2.47, 5.26, 37.67], [0.82, 6.15, 35.9], [0.82, 4.38, 34.12], [2.46, 5.28, 34.12], [0.82, 6.16, 32.24], [2.46, 1.64, 44.59], [0.83, 2.57, 44.59], [2.47, 3.45, 42.98], [2.47, 1.65, 41.19], [0.83, 2.56, 41.19], [2.47, 3.46, 39.44], [2.47, 1.65, 37.67], [0.83, 2.56, 37.67], [2.46, 3.47, 35.91], [2.46, 1.66, 34.17], [0.82, 2.57, 34.18], [2.46, 3.46, 32.42]], "relaxed_positions_A": [[0.82, 8.92, 7.08], [2.46, 7.89, 6.61], [0.82, 5.28, 8.04], [2.47, 1.11, 8.28], [0.84, 0.22, 7.46], [2.46, 6.51, 8.28], [2.45, 2.81, 9.37], [0.82, 8.1, 9.02], [0.81, 4.09, 9.71], [2.47, 0.17, 10.09], [0.83, 9.7, 10.37], [2.46, 5.66, 10.52], [0.82, 6.9, 11.35], [2.46, 8.46, 11.46], [0.82, 3.14, 11.76], [2.46, 1.68, 11.69], [0.82, 0.2, 12.61], [2.46, 4.4, 12.96], [0.82, 5.71, 13.01], [2.46, 9.47, 13.34], [2.46, 2.44, 13.96], [0.82, 8.37, 14.06], [0.82, 1.35, 14.69], [2.46, 5.1, 15.02], [0.82, 6.42, 15.06], [2.46, 10.62, 15.41], [0.82, 9.22, 16.27], [2.46, 7.73, 16.32], [0.82, 2.32, 16.58], [2.46, 3.81, 16.63], [0.82, 5.21, 17.49], [2.46, 1.01, 17.85], [0.82, 10.51, 17.89], [2.46, 6.75, 18.22], [2.46, 2.96, 18.84], [0.82, 7.85, 18.94], [0.82, 4.06, 19.57], [2.46, 0.3, 19.9], [0.82, 9.8, 19.94], [2.46, 5.6, 20.29], [0.82, 7.0, 21.15], [2.46, 8.49, 21.21], [0.82, 3.09, 21.46], [2.46, 1.6, 21.52], [0.82, 0.2, 22.38], [2.46, 4.4, 22.73], [0.82, 5.71, 22.77], [2.46, 9.47, 23.1], [2.46, 2.44, 23.73], [0.82, 8.37, 23.83], [0.82, 1.35, 24.45], [2.46, 5.1, 24.78], [0.82, 6.42, 24.82], [2.46, 10.62, 25.18], [0.82, 9.2, 26.01], [2.46, 7.66, 25.99], [0.82, 2.42, 26.34], [2.46, 3.92, 26.56], [0.82, 5.4, 27.53], [2.46, 1.03, 27.14], [0.82, 0.61, 28.67], [2.46, 6.99, 27.89], [2.46, 3.17, 28.61], [0.82, 8.34, 28.16], [0.82, 4.28, 29.55], [2.46, 10.46, 31.04], [0.82, 9.58, 29.77], [2.46, 5.19, 30.84], [0.82, 2.52, 31.07], [2.46, 1.53, 29.95], [0.82, 9.66, 44.6], [2.46, 10.59, 44.59], [0.82, 0.66, 42.98], [0.82, 9.67, 41.2], [2.46, 10.58, 41.2], [0.82, 0.66, 39.45], [0.82, 9.67, 37.68], [2.46, 10.58, 37.68], [0.82, 0.67, 35.93], [0.82, 9.65, 34.18], [2.46, 10.58, 34.21], [0.82, 0.64, 32.47], [2.46, 6.95, 44.6], [0.82, 7.88, 44.59], [2.46, 8.77, 42.98], [2.46, 6.96, 41.2], [0.82, 7.88, 41.2], [2.46, 8.77, 39.45], [2.46, 6.97, 37.68], [0.82, 7.88, 37.68], [2.46, 8.76, 35.92], [2.46, 6.95, 34.1], [0.82, 7.85, 34.15], [2.46, 8.79, 32.5], [0.82, 4.25, 44.6], [2.46, 5.18, 44.59], [0.82, 6.07, 42.98], [0.82, 4.26, 41.2], [2.46, 5.17, 41.2], [0.82, 6.07, 39.45], [0.82, 4.26, 37.68], [2.46, 5.17, 37.68], [0.82, 6.07, 35.91], [0.82, 4.28, 34.12], [2.46, 5.18, 34.13], [0.82, 6.07, 32.27], [2.46, 1.55, 44.6], [0.82, 2.48, 44.59], [2.46, 3.36, 42.98], [2.46, 1.56, 41.2], [0.82, 2.47, 41.2], [2.46, 3.37, 39.45], [2.46, 1.56, 37.68], [0.82, 2.47, 37.68], [2.46, 3.38, 35.92], [2.46, 1.57, 34.16], [0.82, 2.48, 34.19], [2.46, 3.39, 32.42]], "largest_force_eV_per_A": 0.042}, "notes_on_the_results": {"warnings": ["Zr₃N₄'s bare levels, and so the dipole, are those of its partly filled plane, and may be far from a real surface's. So may the line-up, where the crystals hardly bond.", "The joined cell has rearranged, moving an atom of N in Zr₃N₄ by 1.5 Å, and another search could end elsewhere."]}, "run_times": ["structure search with the learned potential PET-MAD and D3 (118 atoms): 201 s on 16 vCPUs (Intel Xeon).", "r²SCAN+rVV10 potentials and edges of a bulk crystal in our DFT code (28 atoms): 6 s on 16 vCPUs (AMD EPYC).", "HSE06 band edges of a bulk crystal in our DFT code (28 atoms): 8 s on 60 vCPUs (Intel Xeon).", "r²SCAN+rVV10 relaxation of a slab in our DFT code, 7 runs (48 to 118 atoms): 54 to 354 s each on 16 vCPUs (AMD EPYC, Intel Xeon).", "r²SCAN+rVV10 single point of a slab in our DFT code, 7 runs (48 to 118 atoms): 56 to 558 s each on 16 vCPUs (AMD EPYC, Intel Xeon)."]}